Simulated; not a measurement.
{"reaction": "NbHF4 + SiH4 → NbH2F3 + SiH3F", "what": "Exchange of ligands in the gas: F on Nb changes places with H on the Si of SiH4.", "about": "One reaction of two uncharged molecules in the gas. The first is a precursor for atomic layer or chemical vapour deposition, a fragment of one or the product of its earlier exchanges, and the other a co-reactant, etchant, by-product or radical that it may meet. Such reactions run where doses overlap, and are only analogues of those on a surface. The reaction was listed by rule, so the same pair may react faster in another way, and its molecules may never have been made. Each is taken as a monomer, though some, such as BH3 and many of Al's, dimerise. Formulas show which atoms are joined, and no multiple bonds.", "method": {"program": "PySCF 2.15.1, in Gaussian basis sets with density fitting. Elements beyond Kr have scalar-relativistic core potentials, and lighter ones no relativity.", "search": "The learned potential OrbMol-v2 searched each molecule's shapes, conformers and spins. It sought the path from random guesses with the bonds half made, and by drawing the free molecules together, and followed each saddle down on both sides. Isomers of one complex are taken to interconvert freely.", "structures": "The lowest few forms of each molecule and the lowest path's saddles were relaxed in ωB97X-D3(BJ), in def2-TZVP with def2-SVP on C and H. So were that path's intermediates, and the reactants' complex and the deepest one where the potential binds them by over 34 kJ/mol, in one whole spin. That functional also gave the harmonic vibrations (by finite differences), the dipoles, the Mayer bond orders and the Hirshfeld charges, whose free atoms are spherical, spin-restricted Hartree–Fock ones.", "energies": "Single points on those structures in def2-TZVPD, with no counterpoise correction. ωB97M-V is the main method, and each molecule has the spin that is lowest in it. Open shells are unrestricted, and so is a singlet saddle, pair's complex or molecule with a partly filled d shell, where ωB97X-D3(BJ) finds that lower. Those states were tested for stability only in that functional, from which the others start. The d⁰ molecules of Cr, Ru and Os were tested too, unless a doubt says otherwise, but are taken as open shells only where all four functionals prefer that by 8 kJ/mol or more, since exact exchange favours it. Other singlet molecules are restricted and untested. r²SCAN has no exact exchange, and usually puts barriers too low. Spin–orbit coupling is left out, but for the levels of free O, OH and halogen atoms, which are from separate first-order PBE0 runs in our DFT code.", "CCSD(T)": "On restricted Hartree–Fock orbitals with a frozen core, in def2-TZVPP, plus MP2's change on going to def2-QZVPP. It isn't extrapolated to a complete basis. Transition metals' outer s and p shells, and the d shells of Ga to Br and In to I, are correlated in these valence bases with no counterpoise correction, which overbinds their saddles and complexes (by up to 26 kJ/mol, or 39%, in a few tests in MP2).", "thermal_terms": "Ideal gases at 1 bar, of rigid rotors with unscaled harmonic vibrations, each in one conformer. The entropy of modes under about 100 cm⁻¹ is damped by Grimme's formula. All the methods share these terms.", "rates": "Transition-state theory from the free reactants over each saddle, with Eckart's tunnelling. That is in series with their meeting, as hard spheres 5 Å across, and with the products' parting, by detailed balance with such a meeting (or for a single product, with its falling apart at kT/h). They're forward rates, in the limit of high pressure, with any complex in a steady state. An error of 10 kJ/mol changes one eightfold at 300 °C. The shared entropies' error can be tenfold too, and isn't in the spread."}, "known_errors": ["Against measurements on small molecules, ωB97M-V missed three of our five marks. Its reaction enthalpies are off by 7 kJ/mol on average (8%) in 27 cases with no transition metal, which passed, and by 20 (24%) in 14 with one, which missed. Its 16 rates of abstraction are off threefold on average, which passed. Its 12 other rates are off twentyfold, and their changes between like cases by 106%, which missed. The worst are its only two of transition metals: Ti(NMe2)4 with NH3 is ten million times too slow, for no known reason, and Fe(CO)4 with H2, which changes spin, 20,000 times too fast. Its 20 activation energies are off by 7 kJ/mol (42%), which missed. In that order CCSD(T), which lacks that Ti case, is off by 6%, 16%, elevenfold, eightfold and 21%. Four more cases have no calculated rate. Nearly all the rates are of silanes and germanes, and none is of Mo, W, Ru, Rh or Ir, nor of an exchange between centres, a silylation, an addition to an oxo or a transfer of O.", "In 47 random cases with a rate, most of them small, a separate search from other random starts gave one over ten times higher in 1 (2%), by 300,000 times, and over ten times lower in 2.", "DFT refines only the potential's lowest saddle for a stage, unless that fails. "], "molecules": {"NbHF4": {"spin": "singlet", "reacting_bonds": ["Nb–F 1.86 Å, order 0.95"], "charges_e": ["Nb +1.05"], "dipole_D": 0.09, "symmetry_number": 2}, "SiH4": {"spin": "singlet", "reacting_bonds": ["Si–H 1.48 Å, order 0.96"], "charges_e": ["Si +0.29"], "dipole_D": 0.0, "symmetry_number": 12}, "NbH2F3": {"spin": "singlet", "reacting_bonds": ["Nb–H 1.73 Å, order 0.98"], "charges_e": ["Nb +0.95"], "dipole_D": 0.02, "symmetry_number": 2}, "SiH3F": {"spin": "singlet", "reacting_bonds": ["Si–F 1.61 Å, order 1.06"], "charges_e": ["Si +0.43"], "dipole_D": 1.32, "symmetry_number": 3}}, "reaction_enthalpy_at_298_K_kJ_mol": {"ωB97M-V": 48.8, "PW6B95-D3(BJ)": 49.5, "PBE0-D3(BJ)": 53.4, "r²SCAN-D4": 60.3, "CCSD(T)": 48.0, "range": "12.3 kJ/mol, 24% of their mean size", "signs": "agree"}, "of_which_zero_point_kJ_mol": 3.0, "reaction_entropy_at_298_K_J_mol_K": 13.9, "ωB97M-V_reaction_free_energy_at_1_bar_kJ_mol": {"100 °C": 43.6, "200 °C": 42.3, "300 °C": 41.1, "400 °C": 39.9}, "paths": [{"whole_spin": "singlet", "tries": 192, "path": "The lowest found. A lower one may exist.", "stages": [{"saddle_between": "the reactants' complex and the products' complex, by descents in DFT", "imaginary_mode_cm-1": "284i", "enthalpy_over_the_free_reactants_at_298_K_kJ_mol": {"ωB97M-V": 72.4, "PW6B95-D3(BJ)": 68.1, "PBE0-D3(BJ)": 70.0, "r²SCAN-D4": 70.3, "CCSD(T)": 70.4, "range": "4.3 kJ/mol, 6% of their mean size", "signs": "agree"}, "of_which_zero_point_kJ_mol": 7.4, "entropy_at_298_K_J_mol_K": -141.6, "parting": ["Nb–F 2.12 Å, order 0.36", "Si–H 1.72 Å, order 0.39"], "forming": ["Nb–H 1.84 Å, order 0.57", "Si–F 1.83 Å, order 0.58"], "other_bonds_between_the_two": ["Nb–Si 3.03 Å, order 0.23"], "charge_on_the_first_reactants_atoms_e": -0.02, "structure_Å": "Nb 0.00 0.00 0.00; F -1.46 1.00 -0.53; F -1.25 -1.55 -0.71; F 0.41 1.19 1.38; F 0.67 -1.42 0.97; H 1.34 0.75 -0.76; Si -0.41 -1.93 -2.29; H 0.54 -0.67 -1.63; H -1.39 -1.20 -3.12; H -0.69 -3.36 -2.00; H 0.84 -2.02 -3.11"}], "lowest_complexes_found": [{"what": "the products' complex", "enthalpy_over_the_free_reactants_at_298_K_kJ_mol": {"ωB97M-V": 13.2, "PW6B95-D3(BJ)": 16.7, "PBE0-D3(BJ)": 22.9, "r²SCAN-D4": 29.4, "range": "16.2 kJ/mol, 79% of their mean size", "signs": "agree"}, "entropy_at_298_K_J_mol_K": -113.5, "parting": ["Nb–F 2.36 Å, order 0.16", "Si–H 2.68 Å, order 0.02"], "forming": ["Nb–H 1.75 Å, order 0.94", "Si–F 1.65 Å, order 0.86"], "charge_on_the_first_reactants_atoms_e": -0.14}]}], "rates": {"°C": [100, 200, 300, 400], "log10_rate_constant_cm3_per_molecule_and_s": {"ωB97M-V": [-24.0, -21.7, -20.2, -19.1], "PW6B95-D3(BJ)": [-23.4, -21.2, -19.8, -18.8], "PBE0-D3(BJ)": [-23.6, -21.4, -20.0, -18.9], "r²SCAN-D4": [-23.7, -21.5, -20.0, -18.9], "CCSD(T)": [-23.7, -21.5, -20.0, -19.0], "range": [0.6, 0.5, 0.4, 0.3]}, "ωB97M-V_log10_chance_per_collision": [-14.6, -12.4, -10.9, -9.9], "ωB97M-V_limited_at_300_°C_by": "a saddle", "ωB97M-V_tunnelling_factor_at_the_highest_saddle": [1.1, 1.0, 1.0, 1.0]}, "run_times": ["search over shapes, conformers and spins, with the learned potential OrbMol-v2, 4 runs (5 to 6 atoms): 13 to 58 s each on 4 vCPUs (AMD EPYC, Intel Xeon).", "ωB97X-D3(BJ) relaxations and vibrations, and single points in four functionals, in PySCF, 3 runs (6 atoms): 174 to 255 s each on 8 vCPUs (AMD EPYC).", "ωB97X-D3(BJ) relaxations and vibrations, and single points in four functionals, in PySCF, 2 runs (5 atoms): 24 to 30 s each on 4 vCPUs (AMD EPYC).", "search for a reaction's path, with the learned potential OrbMol-v2, 2 runs (11 atoms): 197 to 438 s each on 16 vCPUs (AMD EPYC).", "ωB97X-D3(BJ) saddle search and vibrations, and single points in four functionals, in PySCF (11 atoms): 1,901 s on 8 vCPUs (AMD EPYC).", "ωB97X-D3(BJ) relaxation of a complex, its vibrations, and single points in four functionals, in PySCF (11 atoms): 879 s on 8 vCPUs (AMD EPYC).", "CCSD(T) in a triple-zeta basis, and MP2 in that and a quadruple-zeta one, in PySCF (11 atoms): 1,256 s on 16 vCPUs (AMD EPYC).", "CCSD(T) in a triple-zeta basis, and MP2 in that and a quadruple-zeta one, in PySCF, 2 runs (6 atoms): 192 to 269 s each on 8 vCPUs (AMD EPYC).", "CCSD(T) in a triple-zeta basis, and MP2 in that and a quadruple-zeta one, in PySCF, 2 runs (5 atoms): 18 to 38 s each on 4 vCPUs (AMD EPYC).", "search for forms with the ligands in other places, with the learned potential OrbMol-v2 (6 atoms): 39 s on 4 vCPUs (AMD EPYC)."]}